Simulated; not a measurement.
{"material": "amorphous Si₄₄Al₃₃La₂₃ oxide", "family": "silicate, aluminate and oxynitride glasses", "design": {"Al": 33, "Mg": 0, "Sr": 0, "La": 23, "Y": 0, "Sc": 0, "Ta": 0, "Ti": 0, "nitrogen": 0}, "nominal_atomic_percent": {"Si": 16.18, "Al": 12.13, "La": 8.46, "O": 63.23}, "method": "One small cell of this glass, which a learned potential quenched from the melt. r²SCAN in the DFT code relaxed the atoms without spin, in a cell whose volume the potential had set, and HSE06 was run on the result. A gap lies between a cell's highest filled and lowest empty levels at Γ, so tail and defect states count. The formation energy is from the elements' crystals and O₂ and N₂ molecules, with no correction. The quench is many orders of magnitude faster than any real melt's, and the glass has no hydrogen or pores, so a deposited film may be denser or lighter. This composition may crystallise or unmix when it is really melted.", "check_against_measurements": "None of these values has been checked against measurements.", "atoms_in_the_cell": {"Al": 9, "La": 7, "O": 48, "Si": 12}, "shows_crystalline_order": false, "formation_energy_ev_per_atom": -3.213, "r2scan_gap_ev": 4.561, "hse06_gap_ev": 5.894, "relaxation": {"converged": true, "steps": 8, "energy_change_ev": -0.12, "largest_force_left_ev_per_angstrom": 0.039}, "structure_from_the_learned_potential": {"cubic_cell_side_angstrom": 10.275, "positions_angstrom": {"Al": [[9.689, 1.129, 0.201], [8.178, 1.578, 2.757], [2.356, 2.373, 8.022], [5.242, 3.016, 6.427], [0.254, 3.513, 2.51], [9.183, 6.067, 4.184], [8.815, 8.978, 9.006], [0.478, 10.134, 6.808], [5.02, 8.425, 4.179]], "La": [[3.582, 8.592, 7.795], [5.898, 9.651, 0.092], [2.77, 4.98, 10.183], [6.94, 0.171, 6.278], [8.523, 6.225, 0.998], [3.137, 0.992, 5.079], [3.282, 5.117, 4.429]], "O": [[3.209, 6.097, 2.135], [1.202, 3.751, 8.316], [6.61, 2.071, 2.167], [4.287, 9.289, 5.51], [5.224, 6.696, 4.427], [9.707, 1.948, 8.942], [1.744, 8.197, 1.381], [2.298, 7.158, 9.251], [6.647, 2.908, 10.01], [3.203, 1.174, 1.74], [8.459, 2.07, 4.421], [1.895, 0.77, 7.416], [5.347, 4.592, 5.684], [8.698, 4.262, 8.674], [0.655, 5.92, 0.474], [6.337, 5.22, 8.853], [5.079, 7.451, 9.257], [7.023, 8.181, 1.587], [1.352, 8.699, 6.309], [0.146, 6.432, 5.342], [2.003, 7.556, 3.937], [9.494, 2.256, 1.679], [2.69, 6.495, 6.197], [8.473, 10.151, 2.695], [6.699, 8.988, 4.156], [3.582, 2.882, 3.703], [5.354, 1.564, 5.49], [6.181, 6.911, 6.852], [3.523, 2.907, 6.838], [8.825, 7.514, 3.214], [4.05, 8.631, 2.727], [3.533, 9.933, 9.863], [2.913, 2.227, 9.671], [9.697, 3.052, 6.525], [4.534, 3.506, 1.305], [7.708, 5.687, 5.02], [9.637, 4.983, 2.842], [1.037, 0.523, 0.33], [0.294, 0.795, 5.347], [8.355, 10.262, 10.119], [10.094, 8.165, 9.813], [6.904, 4.755, 1.56], [1.913, 3.544, 1.765], [0.699, 3.015, 4.145], [7.677, 7.582, 9.015], [6.647, 2.912, 7.464], [5.887, 9.834, 8.097], [9.195, 9.663, 7.442]], "Si": [[2.789, 7.634, 2.483], [6.224, 5.957, 5.495], [1.469, 7.308, 5.491], [9.921, 3.287, 8.118], [9.911, 2.265, 5.118], [3.317, 2.74, 2.131], [7.78, 8.732, 2.923], [2.598, 0.812, 0.213], [7.107, 3.786, 8.723], [6.331, 6.818, 8.489], [1.131, 7.443, 0.058], [6.214, 3.352, 1.264]]}}, "structure_relaxed_by_dft": {"cubic_cell_side_angstrom": 10.275, "positions_angstrom": {"Al": [[9.681, 1.131, 0.191], [8.157, 1.575, 2.734], [2.336, 2.389, 7.988], [5.251, 3.023, 6.397], [0.241, 3.501, 2.526], [9.213, 6.083, 4.191], [8.821, 8.966, 9.04], [0.454, 10.126, 6.8], [5.063, 8.434, 4.157]], "La": [[3.602, 8.585, 7.812], [5.913, 9.717, 0.116], [2.72, 4.995, 10.184], [6.902, 0.122, 6.285], [8.479, 6.217, 1.022], [3.147, 0.958, 5.09], [3.322, 5.156, 4.424]], "O": [[3.245, 6.126, 2.133], [1.181, 3.764, 8.255], [6.576, 1.973, 2.079], [4.373, 9.301, 5.512], [5.244, 6.708, 4.429], [9.748, 1.917, 8.912], [1.739, 8.213, 1.439], [2.262, 7.184, 9.309], [6.592, 2.917, 9.982], [3.195, 1.182, 1.721], [8.402, 2.12, 4.376], [1.896, 0.794, 7.352], [5.37, 4.616, 5.688], [8.695, 4.225, 8.684], [0.67, 5.911, 0.534], [6.377, 5.238, 8.849], [5.058, 7.419, 9.258], [7.042, 8.192, 1.579], [1.403, 8.73, 6.296], [0.216, 6.435, 5.311], [2.149, 7.543, 3.989], [9.461, 2.275, 1.652], [2.725, 6.507, 6.246], [8.501, 10.159, 2.682], [6.748, 8.975, 4.149], [3.559, 2.877, 3.712], [5.36, 1.572, 5.461], [6.172, 6.931, 6.859], [3.533, 2.915, 6.821], [8.853, 7.509, 3.185], [4.1, 8.658, 2.701], [3.524, 9.941, 9.855], [2.881, 2.23, 9.64], [9.651, 3.02, 6.505], [4.513, 3.498, 1.312], [7.739, 5.739, 5.052], [9.638, 4.98, 2.861], [1.03, 0.519, 0.326], [0.153, 0.747, 5.348], [8.329, 0.012, 10.103], [10.038, 8.145, 9.945], [6.905, 4.684, 1.611], [1.899, 3.543, 1.767], [0.676, 2.955, 4.146], [7.651, 7.605, 9.035], [6.643, 2.917, 7.447], [5.831, 9.83, 8.105], [9.206, 9.611, 7.471]], "Si": [[2.832, 7.658, 2.487], [6.248, 5.981, 5.501], [1.526, 7.323, 5.517], [9.908, 3.264, 8.091], [9.848, 2.233, 5.095], [3.298, 2.74, 2.141], [7.814, 8.735, 2.905], [2.588, 0.821, 0.196], [7.103, 3.786, 8.71], [6.334, 6.833, 8.489], [1.109, 7.448, 0.134], [6.191, 3.316, 1.253]]}}, "run_times": ["a learned potential's quench at 7 K/ps in LAMMPS, 4 melts to a run, 4 runs (397 to 400 atoms): 3,395 to 3,761 s each on 4 vCPUs (AMD EPYC).", "a learned potential's quench of 6 small cells in LAMMPS (79 atoms): 208 s on 4 vCPUs (AMD EPYC).", "r²SCAN relaxation, 6 runs (76 to 79 atoms): 26 to 82 s each on 16 vCPUs (AMD EPYC, Intel Xeon).", "r²SCAN single point, 6 runs (76 to 79 atoms): 7 to 16 s each on 16 vCPUs (AMD EPYC, Intel Xeon).", "HSE06 single point, 6 runs (76 to 79 atoms): 17 to 31 s each on 16 vCPUs (AMD EPYC, Intel Xeon)."]}